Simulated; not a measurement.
{"property": "nucleation of a metal on a surface: a small cluster, flat against heaped", "metal": "Sn", "atoms": 4, "substrate": "bare ZrN(100)", "series": ["Sn clusters on bare ZrN(100), by the number of atoms", "Clusters of 4 atoms on bare ZrN(100), by the metal", "Clusters of 4 Sn atoms, by the substrate"], "slab": "The slab was cut from the bulk crystal, with 4 atomic layers. The lowest 2 are held at the bulk's places. Its cell has 104 atoms. ", "method": "Plane-wave PAW DFT, with a dipole correction, a 3×3 k-mesh and 0.15 eV of Gaussian smearing, from which the energies are extrapolated to none. r²SCAN+rVV10 (cutoff 510 eV) chose the structures. RPBE (510 eV) and PBEsol (510 eV) relaxed those again wherever they give a value, with no wider search. All are on r²SCAN+rVV10's lattice. In the DFT code each final energy had a search for lower electronic states with collinear spins, which doesn't try every magnetic order. There is no spin–orbit, zero-point or thermal term, and no vibrations were calculated. The free atom is in each method's lowest state, which needn't be the real atom's.", "search": "The learned potentials PET-MAD-S v1.6.0 and PET-OMat-S v1.0.0 (with D3) and a third one relaxed 450 random, grown and altered starts, and any that split or came within 4.3 Å of its periodic image was dropped. r²SCAN+rVV10 at 450 eV on a 2×2 k-mesh shifted off Γ began to relax 14 of their low structures, and went on with 4, of which 3 had the full settings. A potential also chose some of the relaxations' steps, but every structure here ends on DFT's own forces (at most 0.06 eV/Å, or 0.08 in the other relaxed methods).", "definitions": "A cluster is heaped if an atom sits on top of others, or stands over 1.2 Å above one and clearly further from the slab, so an upright one counts. Any other is called flat, and can be tilted, puckered or even three-dimensional. Either may be a saddle. One under which a bond of the slab has parted counts apart, as reacted. Reactions, alloying and defects weren't searched for. But for their difference, the energies are of the lower of flat and heaped, and a positive binding is a gain.", "known_errors": "This method missed our own marks against measurements. In r²SCAN+rVV10, dimers' binding on metals had a median error of 47% (0.09 eV; always guessing the measured median gives 34%), too strong in 6 of 14, with the right sign in 10 of 11 changes over 0.1 eV. Lone atoms' binding, nearly all on metals, had a median error of 26% (0.53 eV; always guessing the measured median gives 15%), too strong in 21 of 26, with the right sign in 48 of 62 changes over 0.1 eV. Whether the flat cluster of six is the lower gave the observed wetting in 50 of 59 pairs, and wrongly said 'wets' in 9 and 'does not wet' in 0, while guessing that metals alone are wetted gets 50. No nitride, silica or passivated face was among these. A search of twice the effort from another seed, on 25 random pairs of this sort, ended over 0.1 eV lower for 8 of 129 structures and as much higher for 1 (by at most 1.2 eV, or 11% of that one's binding against free atoms). It found 6 forms that the first hadn't, and missed 3. With a denser mesh (and a metal one layer thicker) or a wider sheet, the binding per atom of 12 clusters of four against free atoms moved by at most 0.09 eV (2%). Heaped less flat moved by at most 0.11 eV (10% of its mean size), but for one case whose new search missed the lowest heap, by 2.0 eV.", "doubts": ["Some of these results are doubtful; see the notes after them."], "energies_eV": {"heaped less flat, for the whole cluster (positive if flat is lower)": {"r²SCAN+rVV10": 0.37, "RPBE": 0.09, "PBEsol": 0.39}, "binding per atom, against lone adatoms": {"r²SCAN+rVV10": -0.22, "RPBE": -0.1, "PBEsol": -0.01}, "binding of the last atom, against a lone adatom": {"r²SCAN+rVV10": -0.33, "RPBE": -0.18, "PBEsol": -0.05}, "binding per atom, against free atoms": {"r²SCAN+rVV10": 3.67, "RPBE": 2.74, "PBEsol": 3.69}, "binding against two clusters, of 2 and 2 atoms": {"r²SCAN+rVV10": -0.25, "RPBE": -0.21, "PBEsol": -0.13}}, "agreement_on_the_sign": {"heaped less flat, for the whole cluster (positive if flat is lower)": "all 3 methods agree", "binding per atom, against lone adatoms": "too close to tell, as a value is within 0.04 eV of zero"}, "structures_in_r²SCAN+rVV10": {"surface_cell_ang": [[11.67, 0.0], [0.0, 11.67]], "flat": {"shape": "a line", "raised_atoms": 0, "distances_between_neighbours_ang": [3.22, 3.22, 3.31], "each_atom's_nearest_in_the_slab_ang": ["N 2.24", "N 2.27", "N 2.27", "N 2.24"], "heights_over_the_clean_slab's_highest_atom_but_H_ang": [2.06, 2.15, 2.15, 2.06], "largest_move_of_a_slab_atom_but_H_ang": 0.18, "bader_charge_e": -0.92, "atoms'_Hirshfeld_moments_muB": [0.0, 0.0, 0.0, 0.0], "moment_of_the_cell_muB": 0.0, "work_function_eV": 3.44, "binding_within_the_cluster_lifted_off_and_frozen_eV": 4.66, "binding_of_that_frozen_cluster_to_the_slab_eV": 10.03, "distance_to_its_periodic_image_ang": 6.5, "atoms_from_its_middle_ang": ["Sn 4.05 -2.70 -0.04", "Sn 1.38 -0.92 0.04", "Sn -1.38 0.92 0.04", "Sn -4.05 2.70 -0.04"], "nearest_slab_atoms_ang": ["N 4.02 -2.69 -2.29", "N -4.02 2.70 -2.29", "N -1.36 0.91 -2.23", "N 1.36 -0.91 -2.23", "Zr -3.64 0.39 -2.13", "Zr 3.64 -0.39 -2.13", "Zr 6.31 -2.25 -2.18", "Zr -6.31 2.26 -2.18", "Zr 1.75 -3.21 -2.13", "Zr -1.75 3.21 -2.13", "Zr 4.49 -4.98 -2.18", "Zr -4.49 4.98 -2.18", "Zr -0.95 -1.41 -2.12", "Zr 0.95 1.41 -2.12"]}, "heaped": {"shape": "three-dimensional", "raised_atoms": 1, "distances_between_neighbours_ang": [2.81, 2.88, 2.88], "each_atom's_nearest_in_the_slab_ang": ["Zr 3.45", "N 2.37", "N 2.33", "N 2.33"], "heights_over_the_clean_slab's_highest_atom_but_H_ang": [3.49, 2.19, 2.17, 2.17], "largest_move_of_a_slab_atom_but_H_ang": 0.21, "bader_charge_e": -1.0, "atoms'_Hirshfeld_moments_muB": [0.0, 0.0, 0.0, 0.0], "moment_of_the_cell_muB": 0.0, "work_function_eV": 3.6, "binding_within_the_cluster_lifted_off_and_frozen_eV": 7.0, "binding_of_that_frozen_cluster_to_the_slab_eV": 7.31, "distance_to_its_periodic_image_ang": 6.8, "atoms_from_its_middle_ang": ["Sn 0.07 -0.34 0.98", "Sn -0.43 2.11 -0.31", "Sn -2.27 -1.37 -0.34", "Sn 2.63 -0.39 -0.33"], "nearest_slab_atoms_ang": ["N -2.09 -1.03 -2.63", "N 2.33 -0.14 -2.63", "N -0.32 1.58 -2.62", "Zr -0.79 3.94 -2.57", "Zr 2.86 -2.47 -2.57", "Zr -1.68 -3.39 -2.57", "Zr -4.40 -1.52 -2.58", "Zr 4.65 0.29 -2.57", "Zr -2.63 1.21 -2.51", "Zr 1.96 2.13 -2.51", "Zr 0.14 -0.69 -2.45"]}}, "lone_adatom": {"binding_against_the_free_atom_eV": {"r²SCAN+rVV10": 3.89, "RPBE": 2.84, "PBEsol": 3.7}, "in_r²SCAN+rVV10": {"each_atom's_nearest_in_the_slab_ang": ["N 2.24"], "heights_over_the_clean_slab's_highest_atom_but_H_ang": [2.04], "largest_move_of_a_slab_atom_but_H_ang": 0.19, "bader_charge_e": -0.59, "atoms'_Hirshfeld_moments_muB": [0.0], "moment_of_the_cell_muB": 0.0, "work_function_eV": 2.96}}, "free_atom's_unpaired_electrons": {"r²SCAN+rVV10": 2.0, "RPBE": 2.0, "PBEsol": 2.0}, "clean_slab_in_r²SCAN+rVV10": {"work_function_eV": 2.29}, "other_runs": "Those of the lone adatom, the clean slab and the other references are in this pair's record of two atoms, and each smaller cluster's in its own.", "notes_on_the_results": {"doubts": ["The program questioned the state or energy of the heaped cluster of 3 in RPBE (density_in_vacuum), the heaped cluster in RPBE (density_in_vacuum) and the free atom in PBEsol (fractionally_occupied_shell)."]}, "run_times": ["relaxations with a learned potential, and not DFT, 5 runs (108 atoms): 1 to 13 s each on one shared H100.", "search for a cluster's structures on the learned potential PET-MAD-S v1.6.0 (108 atoms): 318 s on 8 vCPUs (Intel Xeon).", "search for a cluster's structures on the learned potential PET-OMat-S v1.0.0 (108 atoms): 334 s on 8 vCPUs (AMD EPYC).", "r²SCAN+rVV10 points of a first look at a cluster, in the DFT code, 6 runs (108 atoms): 99 to 327 s each on 8 vCPUs (AMD EPYC, Intel Xeon).", "r²SCAN+rVV10 points of a first look at a cluster (first steps chosen on PET-MAD-S v1.6.0, corrected to them), in the DFT code, 2 runs (108 atoms): 105 to 308 s each on 8 vCPUs (AMD EPYC, Intel Xeon).", "r²SCAN+rVV10 points of a first look at a cluster (first steps chosen on PET-OMat-S v1.0.0, corrected to them), in the DFT code, 6 runs (108 atoms): 128 to 155 s each on 8 vCPUs (AMD EPYC).", "r²SCAN+rVV10 points that relax a cluster, with the search for lower states (first steps chosen on PET-OMat-S v1.0.0, corrected to them), in the DFT code (108 atoms): 645 s on 32 vCPUs (AMD EPYC).", "r²SCAN+rVV10 points that relax a cluster, with the search for lower states, in the DFT code (108 atoms): 989 s on 32 vCPUs (AMD EPYC).", "r²SCAN+rVV10 points that relax a cluster, with the search for lower states (first steps chosen on PET-MAD-S v1.6.0, corrected to them), in the DFT code (108 atoms): 973 s on 32 vCPUs (AMD EPYC).", "RPBE points that relax a cluster, with the search for lower states (first steps chosen on PET-OMat-S v1.0.0, corrected to them), in the DFT code (108 atoms): 244 s on 32 vCPUs (AMD EPYC).", "PBEsol points that relax a cluster, with the search for lower states (first steps chosen on PET-OMat-S v1.0.0, corrected to them), in the DFT code (108 atoms): 199 s on 32 vCPUs (AMD EPYC).", "r²SCAN+rVV10 single points of a cluster lifted off its slab, with the search for lower states, in the DFT code, 2 runs (4 atoms): 159 to 904 s each on 8 vCPUs (Intel Xeon).", "RPBE points that relax a cluster, with the search for lower states (first steps chosen on PET-MAD-S v1.6.0, corrected to them), in the DFT code (108 atoms): 925 s on 32 vCPUs (Intel Xeon).", "PBEsol points that relax a cluster, with the search for lower states (first steps chosen on PET-MAD-S v1.6.0, corrected to them), in the DFT code (108 atoms): 226 s on 32 vCPUs (AMD EPYC)."]}